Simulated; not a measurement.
{"material": "amorphous Al₄₈Si₄₅Y₇ oxide", "family": "silicate, aluminate and oxynitride glasses", "design": {"Al": 48, "Mg": 0, "Sr": 0, "La": 0, "Y": 7, "Sc": 0, "Ta": 0, "Ti": 0, "nitrogen": 0}, "nominal_atomic_percent": {"Al": 17.61, "Si": 16.51, "Y": 2.57, "O": 63.3}, "method": "One small cell of this glass, which a learned potential quenched from the melt. r²SCAN in the DFT code relaxed the atoms without spin, in a cell whose volume the potential had set, and HSE06 was run on the result. A gap lies between a cell's highest filled and lowest empty levels at Γ, so tail and defect states count. The formation energy is from the elements' crystals and O₂ and N₂ molecules, with no correction. The quench is many orders of magnitude faster than any real melt's, and the glass has no hydrogen or pores, so a deposited film may be denser or lighter. This composition may crystallise or unmix when it is really melted.", "check_against_measurements": "None of these values has been checked against measurements.", "atoms_in_the_cell": {"Al": 14, "O": 50, "Si": 13, "Y": 2}, "shows_crystalline_order": false, "formation_energy_ev_per_atom": -3.058, "r2scan_gap_ev": 4.656, "hse06_gap_ev": 5.743, "relaxation": {"converged": true, "steps": 6, "energy_change_ev": -0.08, "largest_force_left_ev_per_angstrom": 0.05}, "structure_from_the_learned_potential": {"cubic_cell_side_angstrom": 10.202, "positions_angstrom": {"Al": [[5.759, 0.598, 4.228], [3.372, 9.208, 2.594], [3.539, 2.208, 3.502], [5.984, 7.776, 1.489], [9.738, 0.851, 5.801], [9.853, 0.613, 0.992], [0.408, 1.936, 3.275], [7.49, 2.557, 2.24], [8.506, 4.342, 7.744], [9.928, 6.733, 9.421], [6.22, 4.096, 4.069], [5.012, 4.215, 1.43], [4.186, 6.418, 3.689], [3.399, 3.25, 9.15]], "O": [[4.437, 7.766, 2.448], [1.322, 6.835, 10.101], [8.509, 4.61, 6.049], [4.317, 4.454, 10.049], [7.22, 5.06, 8.744], [3.284, 1.535, 9.583], [8.271, 2.652, 8.099], [0.91, 0.29, 9.722], [4.009, 2.507, 5.172], [5.49, 7.943, 7.495], [5.295, 9.813, 5.647], [1.37, 1.43, 1.616], [7.266, 7.606, 2.625], [3.952, 7.393, 9.549], [6.07, 9.2, 0.381], [9.205, 1.975, 2.129], [6.269, 2.302, 3.672], [0.566, 0.217, 7.062], [2.745, 5.472, 3.952], [8.566, 0.197, 10.137], [5.692, 4.463, 5.677], [1.776, 3.694, 8.732], [1.932, 8.641, 3.415], [5.296, 5.167, 2.979], [4.265, 3.666, 7.655], [2.23, 8.786, 8.359], [9.638, 2.472, 4.874], [7.104, 7.864, 5.301], [9.383, 8.307, 4.164], [0.141, 4.81, 4.046], [6.479, 0.666, 8.719], [4.558, 7.222, 5.167], [6.628, 1.486, 1.138], [2.439, 6.128, 7.849], [0.371, 0.382, 4.229], [4.047, 2.97, 2.074], [1.841, 2.916, 3.812], [6.152, 6.412, 0.371], [10.053, 5.331, 8.129], [9.876, 8.289, 8.585], [10.108, 9.388, 1.919], [6.068, 2.051, 6.653], [7.923, 4.046, 3.538], [4.105, 0.469, 3.358], [6.901, 4.053, 1.113], [8.827, 5.986, 0.323], [3.138, 9.706, 0.89], [8.169, 0.584, 6.489], [1.544, 4.367, 6.142], [7.223, 9.978, 3.688]], "Si": [[1.4, 4.833, 7.687], [9.079, 4.028, 4.691], [0.698, 9.5, 8.355], [4.949, 3.15, 6.292], [7.749, 8.446, 3.905], [7.003, 0.356, 0.099], [0.393, 9.11, 3.409], [1.665, 4.459, 4.507], [2.27, 0.773, 0.405], [7.324, 1.484, 7.503], [2.439, 7.271, 9.067], [5.604, 8.229, 5.873], [7.374, 5.355, 0.185]], "Y": [[5.09, 5.85, 8.381], [4.557, 9.443, 8.887]]}}, "structure_relaxed_by_dft": {"cubic_cell_side_angstrom": 10.202, "positions_angstrom": {"Al": [[5.761, 0.609, 4.225], [3.358, 9.208, 2.595], [3.541, 2.204, 3.49], [5.978, 7.779, 1.477], [9.735, 0.836, 5.787], [9.835, 0.595, 0.98], [0.403, 1.937, 3.267], [7.484, 2.538, 2.233], [8.535, 4.336, 7.77], [9.947, 6.726, 9.48], [6.232, 4.124, 4.072], [4.989, 4.203, 1.43], [4.175, 6.423, 3.694], [3.396, 3.245, 9.146]], "O": [[4.435, 7.773, 2.448], [1.35, 6.831, 10.137], [8.525, 4.594, 6.075], [4.313, 4.46, 10.038], [7.228, 5.045, 8.76], [3.28, 1.53, 9.588], [8.3, 2.646, 8.117], [0.896, 0.303, 9.728], [4.033, 2.526, 5.154], [5.498, 7.942, 7.475], [5.292, 9.812, 5.637], [1.374, 1.422, 1.628], [7.273, 7.625, 2.596], [3.972, 7.407, 9.536], [6.052, 9.203, 0.35], [9.197, 1.955, 2.121], [6.259, 2.33, 3.651], [0.558, 0.203, 7.065], [2.753, 5.45, 3.964], [8.555, 0.174, 10.113], [5.696, 4.489, 5.684], [1.776, 3.689, 8.734], [1.92, 8.635, 3.407], [5.279, 5.168, 2.973], [4.266, 3.681, 7.65], [2.23, 8.784, 8.385], [9.63, 2.473, 4.868], [7.09, 7.865, 5.269], [9.379, 8.313, 4.156], [0.149, 4.817, 4.055], [6.473, 0.676, 8.711], [4.558, 7.226, 5.163], [6.626, 1.472, 1.129], [2.465, 6.125, 7.884], [0.361, 0.376, 4.211], [3.997, 2.968, 2.046], [1.84, 2.906, 3.824], [6.149, 6.403, 0.364], [10.071, 5.331, 8.163], [9.885, 8.268, 8.617], [10.083, 9.371, 1.903], [6.094, 2.09, 6.656], [7.934, 4.078, 3.558], [4.101, 0.472, 3.352], [6.886, 4.053, 1.127], [8.829, 5.969, 0.362], [3.116, 9.701, 0.891], [8.17, 0.583, 6.486], [1.554, 4.374, 6.156], [7.211, 9.98, 3.677]], "Si": [[1.418, 4.842, 7.701], [9.087, 4.037, 4.709], [0.691, 9.496, 8.365], [4.959, 3.173, 6.284], [7.751, 8.456, 3.892], [6.998, 0.35, 0.084], [0.379, 9.097, 3.386], [1.666, 4.452, 4.514], [2.261, 0.774, 0.414], [7.341, 1.497, 7.503], [2.443, 7.273, 9.086], [5.61, 8.238, 5.852], [7.376, 5.347, 0.202]], "Y": [[5.099, 5.851, 8.37], [4.562, 9.44, 8.836]]}}, "run_times": ["a learned potential's quench at 7 K/ps in LAMMPS, 4 melts to a run, 4 runs (398 to 403 atoms): 4,520 to 4,750 s each on 4 vCPUs (AMD EPYC).", "a learned potential's quench of 6 small cells in LAMMPS (79 atoms): 179 s on 4 vCPUs (AMD EPYC).", "r²SCAN relaxation, 6 runs (79 atoms): 18 to 70 s each on 16 vCPUs (AMD EPYC, Intel Xeon).", "r²SCAN single point, 6 runs (79 atoms): 5 to 17 s each on 16 vCPUs (AMD EPYC, Intel Xeon).", "HSE06 single point, 6 runs (79 atoms): 15 to 51 s each on 16 vCPUs (AMD EPYC, Intel Xeon)."]}